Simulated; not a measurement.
{"title": "Ordered monolayers of R–SH (R = 1H,1H,2H,2H-perfluorodecyl) on bare β-Ga₂O₃(010), rebuilt into ridges", "method": "Plane-wave PAW DFT in VASP 6.6.1, at 0 K with no vibrations. rev-vdW-DF2 relaxed the structures, and r²SCAN+rVV10, optB88-vdW and BEEF-vdW are single points on those. The three vdW-DFs use VASP's recommended PAW datasets at 500 eV, and r²SCAN+rVV10 harder ones at 600 eV. The single points have real-space projectors, a dipole correction and on a metal a finer mesh of k-points than the relaxations. Smearing is Gaussian, of 0.15 eV on a metal and otherwise 0.03, and energies are extrapolated to none. At each density, rigid molecules with extended chains were packed from random starts, the learned potential PET-MAD-S with D3 relaxed and varied the best of those, and DFT relaxed the lowest few. The free molecule is the lowest of up to four conformers, with its chain extended. A second search on the potential began from the lowest arrangements of the heads and their protons that it had found with ethyl tails.", "known_errors": "This kind of calculation missed our marks against measured monolayers, each of which was compared at its measured density, or else at the one with the lowest energy per molecule. For 33 layers the change of work function was off by 0.5 to 0.6 eV (69 to 87%, by the functional), mostly too negative, which is about as poor as guessing one value. Only 8 of those were measured from a clean face, and there rev-vdW-DF2 was off by 0.4 eV (56%). The tilts of 22 were off by 23° (109%), mostly too large. The thicknesses of 13 were off by 18%, and the densities of 18 by 19%, both mostly too small. The energies are unchecked. A second, harder search of 55 random layers found a packing over 0.1 eV lower for 3 of them, by up to 0.3 eV (16%). It moved their changes of work function, which depend strongly on the packing, by about 0.14 eV (12%) on average, and by up to 1.6 eV. Finer k-points moved 16 layers' energies by at most 0.02 eV (0.3% on average). The layer is a perfect crystal with at most three molecules in its cell, on a perfect face. So small a cell can space the heads unevenly, which overstates a layer's crowding. A real layer has disordered chains, domains and pinholes, and may rebuild the face, as thiolates do on Cu, Ag and Au by binding adatoms. The search started from the stated form of the head, with acidic protons free to move, so another form may be lower. No barrier to forming the layer, or to its falling apart, was calculated. The energies leave out the entropy that a gas loses on binding, and any solvent, so they don't by themselves say which density forms. ", "face": {"name": "bare β-Ga₂O₃(010), rebuilt into ridges", "made": "The slab was cut from the bulk crystal, with 6 planes, of which the lowest 2 are held. Its back is bare and relaxed. A wide search with a learned potential then found this form, in which a quarter of the top plane's Ga, each with two O, have moved on top of the rest, in rows, so that no Ga on that side has only three O. In rev-vdW-DF2, in our DFT code and a larger cell, it's 0.9 eV per nm² lower than the relaxed cut. It keeps the lattice constants of r²SCAN+rVV10, and was relaxed again in each layer's own cell.", "caveat": "A layer may bind the face as it was cut so much more strongly as to undo this form, which the search didn't try."}, "molecule": {"formula": "C₁₀H₅F₁₇S", "smiles": "SCCC(F)(F)C(F)(F)C(F)(F)C(F)(F)C(F)(F)C(F)(F)C(F)(F)C(F)(F)F", "R": "1H,1H,2H,2H-perfluorodecyl"}, "equation": "R–SH → RS* + H*", "notation": "* marks what is on the face, and a negative energy is downhill from the clean face and the gas. The H* is on one of the face's anions. A tilt is from the face's normal, and the thickness runs from the clean face's highest atom to each molecule's highest, both other than H, and is averaged over the cell's molecules. The change of work function is that of the vacuum level over the face, against that under the slab. It leaves out band bending.", "layers": [{"molecules_per_nm²": 2.91, "area_per_molecule_Å²": 34.4, "molecules_in_the_cell": 2, "k_points": "2×3", "energy_of_the_equation_per_molecule_eV": {"rev-vdW-DF2": -2.54, "r²SCAN+rVV10": -2.92, "optB88-vdW": -3.05, "BEEF-vdW": -2.56}, "energy_per_area_in_rev-vdW-DF2_eV_per_nm²": -7.4, "change_of_work_function_eV": {"rev-vdW-DF2": -0.51, "r²SCAN+rVV10": -0.45, "optB88-vdW": -0.51, "BEEF-vdW": -0.46}, "tilt_of_each_tail_degrees": [43, 39], "thickness_Å": 11.5, "gauche_bonds_within_the_cell's_tails": 0, "each_molecule's_bonds_to_the_face_Å": ["S–Ga 2.22", "S–Ga 2.25"], "packings_relaxed_with_the_potential": 476, "DFT's_other_packings_above_it_eV_per_molecule": [0.03, 0.03]}, {"molecules_per_nm²": 1.46, "area_per_molecule_Å²": 68.7, "molecules_in_the_cell": 1, "k_points": "2×3", "energy_of_the_equation_per_molecule_eV": {"rev-vdW-DF2": -2.8, "r²SCAN+rVV10": -3.29, "optB88-vdW": -3.29, "BEEF-vdW": -2.64}, "energy_per_area_in_rev-vdW-DF2_eV_per_nm²": -4.1, "change_of_work_function_eV": {"rev-vdW-DF2": -0.98, "r²SCAN+rVV10": -0.96, "optB88-vdW": -0.98, "BEEF-vdW": -0.96}, "tilt_of_each_tail_degrees": [72], "thickness_Å": 6.4, "gauche_bonds_within_the_cell's_tails": 0, "each_molecule's_bonds_to_the_face_Å": ["S–Ga 2.24"], "packings_relaxed_with_the_potential": 240, "DFT's_other_packings_above_it_eV_per_molecule": [0.3]}], "between_the_densities": {"molecules_per_nm²_with_the_lowest_energy_per_molecule": {"rev-vdW-DF2": 1.46, "r²SCAN+rVV10": 1.46, "optB88-vdW": 1.46, "BEEF-vdW": 1.46}, "one_density_is_within_0.05_eV_of_the_lowest_in_every_method": true, "energy_of_each_added_molecule_eV": {"from 1.46 to 2.91 per nm²": {"rev-vdW-DF2": -2.3, "r²SCAN+rVV10": -2.5, "optB88-vdW": -2.8, "BEEF-vdW": -2.5}}, "note": "An added molecule's energy is a small difference between two layers, which magnifies their errors several times."}, "structure_of_one_layer": {"molecules_per_nm²": 2.91, "cell_Å": [[2.884, 11.854, 0.0], [-5.797, 0.0, 0.0], [0.0, 0.0, 42.0]], "atoms_Å": ["Ga -2.88 7.38 1.37 held", "Ga -0.05 4.48 1.37 held", "Ga 1.46 10.06 1.40 held", "Ga -4.38 1.80 1.40 held", "O -1.26 7.88 1.00 held", "O -1.66 3.98 1.00 held", "O 1.37 8.22 1.04 held", "O -4.30 3.64 1.04 held", "O -4.34 0.07 1.01 held", "O 1.42 11.79 1.01 held", "Ga -1.46 0.98 2.49 held", "Ga -1.47 10.88 2.49 held", "Ga -2.79 4.06 2.47 held", "Ga -0.13 7.80 2.47 held", "O 0.07 2.01 2.72 held", "O -2.99 9.85 2.72 held", "O -2.98 2.07 2.68 held", "O 0.05 9.79 2.68 held", "O 0.10 5.85 2.57 held", "O -3.03 6.01 2.57 held", "Ga -2.94 6.94 4.23", "Ga 0.00 4.91 4.21", "Ga 1.55 9.97 4.23", "Ga -4.46 1.88 4.23", "O -1.31 7.79 4.08", "O -1.63 4.07 4.09", "O 1.29 7.98 4.15", "O -4.23 3.88 4.14", "O -1.43 11.81 4.17", "O -1.50 0.04 4.16", "Ga -1.48 1.02 5.75", "Ga -1.44 10.85 5.79", "Ga -2.79 4.07 5.62", "Ga -0.17 7.80 5.62", "O 0.12 1.95 5.74", "O -3.04 2.07 5.68", "O 0.11 9.79 5.68", "O 0.03 5.91 5.76", "O -2.96 5.97 5.78", "Ga -2.91 6.89 7.43", "Ga -0.02 4.96 7.38", "Ga 1.47 9.97 7.14", "Ga -4.42 1.88 7.14", "O -1.39 7.96 7.14", "O -1.54 3.90 7.13", "O -1.37 11.82 7.38", "Ga -2.78 3.79 8.58", "Ga -2.80 0.07 8.75", "Ga -1.38 5.89 10.19", "Ga -0.17 8.08 8.60", "O -4.27 3.91 7.21", "O -0.02 6.10 8.84", "O -2.85 5.74 8.91", "O 1.36 7.97 7.27", "O -3.04 9.92 5.75", "O -1.46 0.05 7.33", "O -3.46 2.02 8.73", "O -1.48 3.84 9.97", "O 0.43 9.89 8.71", "O -1.48 7.96 9.99", "S -0.78 5.98 12.33", "C 0.25 4.46 12.44", "C 1.16 4.61 13.66", "C 1.95 3.34 13.92", "F 2.85 3.10 12.90", "F 1.11 2.24 13.97", "C 2.75 3.38 15.27", "F 1.96 3.97 16.22", "F 3.86 4.17 15.09", "C 3.21 2.00 15.83", "F 2.12 1.31 16.25", "F 3.82 1.30 14.82", "C 4.22 2.12 17.03", "F 3.91 3.21 17.79", "F 5.48 2.27 16.53", "C 4.19 0.86 17.98", "F 3.09 0.97 18.78", "F 4.08 -0.26 17.21", "C 5.47 0.71 18.88", "F 6.42 0.09 18.14", "F 5.91 1.95 19.24", "C 5.22 -0.13 20.17", "F 4.59 -1.29 19.83", "F 4.43 0.58 21.03", "C 6.51 -0.50 20.97", "F 7.19 0.62 21.33", "F 6.15 -1.16 22.09", "F 7.33 -1.30 20.25", "H 0.85 4.34 11.52", "H -0.40 3.59 12.56", "H 0.55 4.83 14.55", "H 1.88 5.44 13.53", "S 0.68 12.30 10.88", "C 1.88 10.96 11.26", "C 2.07 10.89 12.77", "C 2.96 9.73 13.17", "F 4.21 9.85 12.57", "F 2.44 8.52 12.73", "C 3.15 9.63 14.72", "F 1.90 9.57 15.28", "F 3.77 10.78 15.14", "C 3.98 8.41 15.24", "F 3.26 7.27 15.01", "F 5.16 8.35 14.56", "C 4.32 8.46 16.78", "F 3.21 8.84 17.48", "F 5.30 9.39 16.98", "C 4.81 7.07 17.34", "F 3.73 6.24 17.46", "F 5.69 6.52 16.44", "C 5.52 7.16 18.73", "F 6.71 7.82 18.58", "F 4.72 7.89 19.57", "C 5.82 5.78 19.41", "F 6.48 4.98 18.53", "F 4.64 5.19 19.76", "C 6.69 5.87 20.71", "F 6.10 6.67 21.63", "F 6.80 4.62 21.23", "F 7.93 6.33 20.44", "H 2.83 11.17 10.75", "H 1.48 10.01 10.87", "H 1.10 10.76 13.27", "H 2.52 11.81 13.16", "H -1.51 3.13 10.64", "H -1.33 8.49 10.81"]}, "run_times": ["rev-vdW-DF2 relaxation of a molecule in VASP, with the learned potential PET-MAD-S choosing the steps, 2 runs (33 atoms): 560 to 885 s each on 32 vCPUs (AMD EPYC).", "single points of a molecule in VASP, in rev-vdW-DF2, optB88-vdW, BEEF-vdW (33 atoms): 979 s on 32 vCPUs (AMD EPYC).", "single points of a molecule in VASP, in r²SCAN+rVV10 (33 atoms): 434 s on 32 vCPUs (AMD EPYC).", "search over packings with the learned potential PET-MAD-S and D3, 18 runs (78 to 126 atoms): 419 to 1,326 s each on 32 vCPUs (AMD EPYC, Intel Xeon).", "rev-vdW-DF2 relaxation in VASP, with the learned potential PET-MAD-S choosing the steps, 8 runs (60 to 126 atoms): 400 to 2,377 s each on 32 vCPUs (AMD EPYC, Intel Xeon).", "single points in VASP, in rev-vdW-DF2, optB88-vdW, BEEF-vdW, 3 runs (60 to 126 atoms): 980 to 1,543 s each on 32 vCPUs (AMD EPYC, Intel Xeon).", "single points in VASP, in r²SCAN+rVV10, 3 runs (60 to 126 atoms): 1,988 to 5,131 s each on 32 vCPUs (AMD EPYC, Intel Xeon).", "single points in VASP, in rev-vdW-DF2, with spin, 2 runs (93 to 126 atoms): 1,217 to 1,448 s each on 32 vCPUs (AMD EPYC).", "search over packings with the learned potential PET-MAD-S and D3, 18 runs (69 to 93 atoms): 170 to 573 s each on 16 vCPUs (AMD EPYC, Intel Xeon)."]}